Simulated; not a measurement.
{"series": "Wet etching by H₃O⁺ (hydrolysis), with 2 further water molecules: Si(OH)₃ bound to N", "what_changes": "the group that leaves", "about": "These values are gathered from the members' own records, and the series may have further members that aren't given here. A pair of members is compared in the methods that have both. The methods disagree on it if two put it in opposite orders, each by more than any stated margin, and it's otherwise too close to tell if one is within that margin. Signs are counted likewise. A percentage is null where the mean size is within the margin. Agreement between methods doesn't show that they're right.", "quantities": [{"quantity": "the free-energy barrier at 25 °C, in kJ/mol, as the largest rise from the separate reactants, their complex or an intermediate", "methods_and_checks": ["Each cluster is a free molecule, whose name gives the bond that breaks after a dash, or as atoms 1 and 2 of its SMILES, and one step's rate isn't a film's etch rate. The functionals' values are def2-TZVPD single points by PySCF 2.15.1, in SMD water unless another continuum is named, on B3LYP-D4's structures, which a learned potential proposed, and with B3LYP-D4's vibrations. Any CCSD(T) is Psi4 1.11's DLPNO, with MP2's correction to the basis limit and ωB97M-V's solvation. The separate reactants are the cluster alone, and the etchant with its waters, each at 1 mol/L but for water, which is pure. Every method's barrier is along the path whose top is the lowest found by ωB97M-V, though it may start from a minimum beside that path, and every method's highest free energy is on that same path, which needn't be the lowest by the other methods. These calculations missed their check against measurements. ωB97M-V's barriers are 13 kJ/mol (17%) off on average for molecules in water, and order 49 of 53 clearly different pairs rightly, but its differences are about as far off as the measured ones are large. Against films' etch rates it's 27 kJ/mol (30%) off for Si, Ge and their compounds, and 44 (54%) too low for metals' oxides. It orders only 24 of 35 clear pairs of films rightly, and wrongly makes nitride faster than silica in dilute HF, and Ge slower than Si in H₂O₂.", "Water's own path also runs in such a bath, so a barrier above water's doesn't mean that this etchant slows the step."], "members": [{"member": "Si(OH)₃–NH₂", "note": "Associative.", "ωB97M-V": 32.2, "PBE0-D3(BJ)": 30.2, "r²SCAN-D4": 26.8, "LC-ωPBE-D3(BJ)": 36.6, "CCSD(T)": 37.3, "ωB97M-V in C-PCM": 35.6}, {"member": "Si(OH)₃–NHSiH₃", "note": "Associative.", "ωB97M-V": 34.3, "PBE0-D3(BJ)": 35.9, "r²SCAN-D4": 31.1, "LC-ωPBE-D3(BJ)": 38.0, "CCSD(T)": 38.3, "ωB97M-V in C-PCM": 37.4}], "agreement": {"margin": 4.0, "all methods": {"on_each_member's_sign": {"agree": 2, "disagree": 0}, "on_each_pair's_order": {"agree": 0, "disagree": 0, "too_close_to_tell": 1}}, "PBE0-D3(BJ) against ωB97M-V": {"on_each_member's_sign": {"agree": 2, "disagree": 0}, "on_each_pair's_order": {"agree": 0, "disagree": 0, "too_close_to_tell": 1}, "mean_difference": -0.2, "mean_absolute_difference_as_percent_of_the_mean_size": 5.4, "mean_absolute_difference_in_changes_between_members_as_percent_of_their_mean_size": null}, "r²SCAN-D4 against ωB97M-V": {"on_each_member's_sign": {"agree": 2, "disagree": 0}, "on_each_pair's_order": {"agree": 0, "disagree": 0, "too_close_to_tell": 1}, "mean_difference": -4.3, "mean_absolute_difference_as_percent_of_the_mean_size": 12.9, "mean_absolute_difference_in_changes_between_members_as_percent_of_their_mean_size": null}, "LC-ωPBE-D3(BJ) against ωB97M-V": {"on_each_member's_sign": {"agree": 2, "disagree": 0}, "on_each_pair's_order": {"agree": 0, "disagree": 0, "too_close_to_tell": 1}, "mean_difference": 4.05, "mean_absolute_difference_as_percent_of_the_mean_size": 12.2, "mean_absolute_difference_in_changes_between_members_as_percent_of_their_mean_size": null}, "CCSD(T) against ωB97M-V": {"on_each_member's_sign": {"agree": 2, "disagree": 0}, "on_each_pair's_order": {"agree": 0, "disagree": 0, "too_close_to_tell": 1}, "mean_difference": 4.55, "mean_absolute_difference_as_percent_of_the_mean_size": 13.7, "mean_absolute_difference_in_changes_between_members_as_percent_of_their_mean_size": null}, "ωB97M-V in C-PCM against ωB97M-V": {"on_each_member's_sign": {"agree": 2, "disagree": 0}, "on_each_pair's_order": {"agree": 0, "disagree": 0, "too_close_to_tell": 1}, "mean_difference": 3.25, "mean_absolute_difference_as_percent_of_the_mean_size": 9.8, "mean_absolute_difference_in_changes_between_members_as_percent_of_their_mean_size": null}}}, {"quantity": "the path's highest free energy above the separate reactants at 25 °C, in kJ/mol", "methods_and_checks": ["Each cluster is a free molecule, whose name gives the bond that breaks after a dash, or as atoms 1 and 2 of its SMILES, and one step's rate isn't a film's etch rate. The functionals' values are def2-TZVPD single points by PySCF 2.15.1, in SMD water unless another continuum is named, on B3LYP-D4's structures, which a learned potential proposed, and with B3LYP-D4's vibrations. Any CCSD(T) is Psi4 1.11's DLPNO, with MP2's correction to the basis limit and ωB97M-V's solvation. The separate reactants are the cluster alone, and the etchant with its waters, each at 1 mol/L but for water, which is pure. Every method's barrier is along the path whose top is the lowest found by ωB97M-V, though it may start from a minimum beside that path, and every method's highest free energy is on that same path, which needn't be the lowest by the other methods. These calculations missed their check against measurements. ωB97M-V's barriers are 13 kJ/mol (17%) off on average for molecules in water, and order 49 of 53 clearly different pairs rightly, but its differences are about as far off as the measured ones are large. Against films' etch rates it's 27 kJ/mol (30%) off for Si, Ge and their compounds, and 44 (54%) too low for metals' oxides. It orders only 24 of 35 clear pairs of films rightly, and wrongly makes nitride faster than silica in dilute HF, and Ge slower than Si in H₂O₂.", "Water's own path also runs in such a bath, so a barrier above water's doesn't mean that this etchant slows the step."], "members": [{"member": "Si(OH)₃–NH₂", "ωB97M-V": 4.9, "PBE0-D3(BJ)": 5.0, "r²SCAN-D4": -0.7, "LC-ωPBE-D3(BJ)": 9.9, "CCSD(T)": 7.3, "ωB97M-V in C-PCM": -1.2}, {"member": "Si(OH)₃–NHSiH₃", "ωB97M-V": 34.3, "PBE0-D3(BJ)": 35.9, "r²SCAN-D4": 31.1, "LC-ωPBE-D3(BJ)": 38.0, "CCSD(T)": 38.3, "ωB97M-V in C-PCM": 34.7}], "agreement": {"margin": 4.0, "all methods": {"on_each_member's_sign": {"agree": 1, "disagree": 0, "too_close_to_tell": 1}, "on_each_pair's_order": {"agree": 1, "disagree": 0}}, "PBE0-D3(BJ) against ωB97M-V": {"on_each_member's_sign": {"agree": 2, "disagree": 0}, "on_each_pair's_order": {"agree": 1, "disagree": 0}, "mean_difference": 0.85, "mean_absolute_difference_as_percent_of_the_mean_size": 4.3, "mean_absolute_difference_in_changes_between_members_as_percent_of_their_mean_size": 5.1}, "r²SCAN-D4 against ωB97M-V": {"on_each_member's_sign": {"agree": 1, "disagree": 0, "too_close_to_tell": 1}, "on_each_pair's_order": {"agree": 1, "disagree": 0}, "mean_difference": -4.4, "mean_absolute_difference_as_percent_of_the_mean_size": 22.4, "mean_absolute_difference_in_changes_between_members_as_percent_of_their_mean_size": 8.2}, "LC-ωPBE-D3(BJ) against ωB97M-V": {"on_each_member's_sign": {"agree": 2, "disagree": 0}, "on_each_pair's_order": {"agree": 1, "disagree": 0}, "mean_difference": 4.35, "mean_absolute_difference_as_percent_of_the_mean_size": 22.2, "mean_absolute_difference_in_changes_between_members_as_percent_of_their_mean_size": 4.4}, "CCSD(T) against ωB97M-V": {"on_each_member's_sign": {"agree": 2, "disagree": 0}, "on_each_pair's_order": {"agree": 1, "disagree": 0}, "mean_difference": 3.2, "mean_absolute_difference_as_percent_of_the_mean_size": 16.3, "mean_absolute_difference_in_changes_between_members_as_percent_of_their_mean_size": 5.4}, "ωB97M-V in C-PCM against ωB97M-V": {"on_each_member's_sign": {"agree": 1, "disagree": 0, "too_close_to_tell": 1}, "on_each_pair's_order": {"agree": 1, "disagree": 0}, "mean_difference": -2.85, "mean_absolute_difference_as_percent_of_the_mean_size": 16.6, "mean_absolute_difference_in_changes_between_members_as_percent_of_their_mean_size": 22.1}}}]}